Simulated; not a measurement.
{"material": "amorphous Al₅₁Y₃₀Si₁₉ oxide", "family": "silicate, aluminate and oxynitride glasses", "design": {"Al": 51, "Mg": 0, "Sr": 0, "La": 0, "Y": 30, "Sc": 0, "Ta": 0, "Ti": 0, "nitrogen": 0}, "nominal_atomic_percent": {"Al": 19.65, "Y": 11.56, "Si": 7.32, "O": 61.46}, "method": "One small cell of this glass, which a learned potential quenched from the melt. r²SCAN in the DFT code relaxed the atoms without spin, in a cell whose volume the potential had set, and HSE06 was run on the result. A gap lies between a cell's highest filled and lowest empty levels at Γ, so tail and defect states count. The formation energy is from the elements' crystals and O₂ and N₂ molecules, with no correction. The quench is many orders of magnitude faster than any real melt's, and the glass has no hydrogen or pores, so a deposited film may be denser or lighter. This composition may crystallise or unmix when it is really melted.", "check_against_measurements": "None of these values has been checked against measurements.", "atoms_in_the_cell": {"Al": 15, "O": 48, "Si": 6, "Y": 9}, "shows_crystalline_order": false, "formation_energy_ev_per_atom": -3.308, "r2scan_gap_ev": 4.216, "hse06_gap_ev": 5.276, "relaxation": {"converged": true, "steps": 6, "energy_change_ev": -0.075, "largest_force_left_ev_per_angstrom": 0.04}, "structure_from_the_learned_potential": {"cubic_cell_side_angstrom": 10.01, "positions_angstrom": {"Al": [[4.983, 2.051, 9.101], [3.488, 8.021, 5.095], [6.131, 8.136, 5.489], [0.885, 9.677, 4.128], [0.68, 4.042, 5.84], [0.382, 1.413, 1.975], [1.822, 4.24, 1.395], [7.695, 0.308, 3.663], [2.186, 0.533, 9.23], [9.969, 4.539, 3.341], [9.353, 7.091, 5.286], [7.219, 0.155, 7.907], [2.809, 2.518, 3.785], [8.043, 2.961, 5.338], [4.623, 4.085, 1.535]], "O": [[3.903, 0.689, 9.563], [9.376, 3.061, 6.543], [1.741, 4.156, 9.628], [2.252, 7.898, 1.138], [7.559, 6.731, 5.488], [4.924, 6.927, 4.713], [6.92, 8.788, 4.041], [6.722, 8.7, 7.128], [6.836, 4.133, 5.947], [9.418, 0.478, 3.216], [9.937, 8.086, 3.988], [5.546, 2.994, 0.475], [8.573, 3.41, 3.752], [1.184, 5.502, 2.406], [0.324, 3.189, 1.785], [5.959, 4.788, 2.396], [2.714, 6.911, 6.234], [4.609, 9.219, 5.784], [0.784, 0.176, 5.798], [8.99, 0.369, 7.763], [3.976, 3.273, 8.213], [3.152, 3.299, 2.173], [1.488, 0.607, 0.805], [8.258, 8.606, 1.495], [1.352, 3.524, 4.337], [8.469, 4.113, 9.767], [7.169, 6.437, 10.002], [9.931, 5.451, 5.09], [6.919, 9.71, 9.603], [8.917, 1.215, 0.556], [2.5, 8.765, 3.864], [3.82, 3.166, 5.187], [6.977, 0.88, 2.115], [4.906, 7.808, 1.221], [1.632, 1.985, 8.294], [1.397, 9.269, 8.261], [9.857, 7.908, 6.81], [6.126, 1.532, 7.802], [1.709, 1.124, 3.256], [8.62, 5.696, 2.459], [4.223, 1.23, 3.555], [7.246, 1.398, 5.027], [9.867, 6.498, 9.628], [1.871, 4.441, 7.122], [3.606, 7.12, 9.068], [8.337, 5.62, 7.708], [5.743, 6.057, 7.298], [3.56, 5.444, 1.054]], "Si": [[2.395, 3.453, 8.349], [7.788, 0.051, 0.946], [3.539, 7.032, 0.713], [7.143, 5.579, 6.613], [8.47, 5.704, 9.357], [0.218, 9.487, 7.105]], "Y": [[6.747, 6.89, 2.484], [5.061, 1.368, 5.537], [9.479, 2.471, 8.729], [1.584, 6.93, 8.116], [5.771, 7.698, 8.919], [4.107, 5.148, 6.007], [7.613, 3.468, 1.751], [3.34, 9.941, 2.089], [0.14, 7.31, 1.839]]}}, "structure_relaxed_by_dft": {"cubic_cell_side_angstrom": 10.01, "positions_angstrom": {"Al": [[5.001, 2.07, 9.091], [3.473, 8.017, 5.073], [6.109, 8.141, 5.476], [0.871, 9.689, 4.133], [0.674, 4.032, 5.843], [0.4, 1.425, 1.988], [1.833, 4.25, 1.417], [7.702, 0.298, 3.65], [2.19, 0.542, 9.238], [9.972, 4.529, 3.34], [9.35, 7.084, 5.286], [7.212, 0.15, 7.914], [2.823, 2.521, 3.802], [8.04, 2.957, 5.333], [4.624, 4.084, 1.543]], "O": [[3.904, 0.713, 9.52], [9.367, 3.061, 6.551], [1.733, 4.177, 9.642], [2.24, 7.868, 1.099], [7.558, 6.74, 5.488], [4.906, 6.921, 4.686], [6.896, 8.793, 4.026], [6.702, 8.712, 7.119], [6.84, 4.143, 5.936], [9.426, 0.487, 3.216], [9.93, 8.09, 4.005], [5.544, 2.994, 0.483], [8.581, 3.402, 3.752], [1.207, 5.504, 2.45], [0.331, 3.198, 1.789], [5.958, 4.781, 2.416], [2.711, 6.906, 6.229], [4.587, 9.222, 5.746], [0.778, 0.185, 5.807], [8.981, 0.369, 7.755], [3.965, 3.282, 8.208], [3.156, 3.287, 2.18], [1.515, 0.609, 0.825], [8.263, 8.601, 1.506], [1.347, 3.513, 4.343], [8.47, 4.117, 9.776], [7.167, 6.428, 9.992], [9.926, 5.442, 5.104], [6.911, 9.692, 9.605], [8.92, 1.2, 0.537], [2.48, 8.765, 3.847], [3.826, 3.17, 5.203], [6.991, 0.873, 2.105], [4.905, 7.783, 1.203], [1.616, 2.001, 8.319], [1.396, 9.279, 8.261], [9.863, 7.912, 6.812], [6.173, 1.564, 7.82], [1.727, 1.126, 3.26], [8.63, 5.696, 2.446], [4.234, 1.245, 3.569], [7.248, 1.392, 5.021], [9.875, 6.477, 9.63], [1.86, 4.442, 7.128], [3.606, 7.084, 9.05], [8.337, 5.621, 7.709], [5.747, 6.07, 7.276], [3.562, 5.438, 1.057]], "Si": [[2.382, 3.465, 8.36], [7.793, 0.033, 0.939], [3.54, 7.017, 0.697], [7.15, 5.582, 6.606], [8.472, 5.702, 9.355], [0.216, 9.489, 7.106]], "Y": [[6.756, 6.896, 2.476], [5.065, 1.361, 5.525], [9.454, 2.468, 8.742], [1.575, 6.93, 8.116], [5.774, 7.687, 8.916], [4.116, 5.155, 5.996], [7.6, 3.471, 1.766], [3.339, 9.952, 2.126], [0.161, 7.304, 1.855]]}}, "run_times": ["a learned potential's quench at 7 K/ps in LAMMPS, 4 melts to a run, 4 runs (397 atoms): 3,130 to 3,372 s each on 4 vCPUs (AMD EPYC).", "a learned potential's quench of 6 small cells in LAMMPS (78 atoms): 243 s on 4 vCPUs (AMD EPYC).", "r²SCAN relaxation, 6 runs (78 to 83 atoms): 14 to 57 s each on 16 vCPUs (AMD EPYC).", "r²SCAN single point, 6 runs (78 to 83 atoms): 6 to 12 s each on 16 vCPUs (AMD EPYC, Intel Xeon).", "HSE06 single point, 6 runs (78 to 83 atoms): 11 to 18 s each on 16 vCPUs (AMD EPYC, Intel Xeon)."]}